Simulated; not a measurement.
{"material": "amorphous Si₇₉Mg₂₁ oxide", "family": "silicate, aluminate and oxynitride glasses", "design": {"Al": 0, "Mg": 21, "Sr": 0, "La": 0, "Y": 0, "Sc": 0, "Ta": 0, "Ti": 0, "nitrogen": 0}, "nominal_atomic_percent": {"Si": 28.32, "Mg": 7.53, "O": 64.16}, "method": "One small cell of this glass, which a learned potential quenched from the melt. r²SCAN in the DFT code relaxed the atoms without spin, in a cell whose volume the potential had set, and HSE06 was run on the result. A gap lies between a cell's highest filled and lowest empty levels at Γ, so tail and defect states count. The formation energy is from the elements' crystals and O₂ and N₂ molecules, with no correction. The quench is many orders of magnitude faster than any real melt's, and the glass has no hydrogen or pores, so a deposited film may be denser or lighter. This composition may crystallise or unmix when it is really melted.", "check_against_measurements": "None of these values has been checked against measurements.", "atoms_in_the_cell": {"Mg": 6, "O": 50, "Si": 22}, "shows_crystalline_order": false, "formation_energy_ev_per_atom": -2.88, "r2scan_gap_ev": 4.682, "hse06_gap_ev": 5.812, "relaxation": {"converged": true, "steps": 5, "energy_change_ev": -0.092, "largest_force_left_ev_per_angstrom": 0.054}, "structure_from_the_learned_potential": {"cubic_cell_side_angstrom": 10.373, "positions_angstrom": {"Mg": [[8.181, 7.286, 0.04], [4.694, 2.795, 10.159], [5.855, 5.944, 9.067], [5.641, 8.673, 4.555], [7.767, 6.863, 6.688], [2.693, 4.377, 5.217]], "O": [[9.597, 9.186, 4.076], [1.904, 7.472, 7.652], [1.16, 8.021, 2.31], [1.293, 3.348, 2.751], [7.328, 8.396, 5.406], [2.897, 9.882, 1.927], [1.956, 2.864, 6.611], [8.811, 5.803, 5.561], [3.48, 2.496, 8.78], [3.762, 5.972, 6.041], [8.961, 2.722, 2.31], [4.432, 9.958, 4.145], [8.12, 0.489, 5.73], [6.214, 6.973, 0.319], [8.826, 5.643, 9.74], [5.516, 5.724, 2.462], [6.272, 9.894, 0.416], [5.813, 4.767, 4.753], [6.177, 8.388, 2.557], [4.11, 8.527, 6.59], [6.062, 4.046, 9.316], [6.234, 3.151, 2.577], [9.697, 2.54, 6.318], [6.337, 1.661, 9.482], [0.116, 9.062, 8.98], [3.819, 7.446, 1.728], [5.416, 9.904, 8.303], [8.457, 8.778, 1.268], [0.239, 4.172, 8.256], [2.779, 1.53, 3.591], [4.166, 6.637, 8.582], [3.739, 3.96, 3.524], [3.893, 0.961, 6.652], [6.246, 5.704, 7.114], [7.203, 2.626, 7.167], [0.646, 7.023, 4.585], [3.572, 2.755, 1.264], [9.861, 5.059, 3.185], [8.585, 3.038, 9.376], [2.122, 8.177, 10.289], [0.752, 4.659, 5.562], [4.347, 3.588, 6.454], [1.805, 9.519, 4.322], [0.059, 4.045, 0.619], [7.67, 2.578, 4.543], [8.075, 10.296, 8.722], [2.663, 9.834, 8.371], [9.521, 9.012, 6.686], [7.308, 0.615, 2.612], [8.097, 7.766, 8.452]], "Si": [[10.094, 5.682, 4.689], [9.622, 4.297, 9.598], [3.478, 7.121, 7.269], [7.103, 2.951, 8.776], [9.044, 9.053, 8.243], [2.827, 2.813, 2.621], [10.201, 3.798, 2.202], [5.417, 7.144, 1.691], [8.625, 9.373, 5.378], [6.551, 0.055, 9.307], [0.471, 3.558, 6.788], [1.67, 8.62, 8.821], [3.038, 10.301, 3.529], [5.356, 4.355, 3.264], [7.555, 2.215, 2.97], [2.505, 8.382, 1.45], [4.017, 9.937, 7.473], [0.682, 8.456, 3.816], [5.169, 4.994, 6.197], [7.168, 9.557, 1.752], [3.438, 2.427, 7.242], [8.172, 2.073, 5.973]]}}, "structure_relaxed_by_dft": {"cubic_cell_side_angstrom": 10.373, "positions_angstrom": {"Mg": [[8.222, 7.264, 0.098], [4.685, 2.841, 10.144], [5.891, 5.991, 9.07], [5.678, 8.742, 4.533], [7.778, 6.867, 6.677], [2.693, 4.372, 5.245]], "O": [[9.617, 9.148, 4.087], [1.9, 7.469, 7.65], [1.148, 7.995, 2.291], [1.288, 3.333, 2.742], [7.34, 8.403, 5.389], [2.874, 9.88, 1.917], [1.981, 2.877, 6.599], [8.81, 5.798, 5.548], [3.465, 2.492, 8.788], [3.747, 5.974, 6.066], [8.947, 2.724, 2.296], [4.434, 9.989, 4.12], [8.168, 0.478, 5.718], [6.243, 6.963, 0.346], [8.842, 5.635, 9.739], [5.469, 5.722, 2.454], [6.264, 9.903, 0.41], [5.812, 4.794, 4.761], [6.159, 8.409, 2.551], [4.092, 8.539, 6.594], [6.069, 4.061, 9.277], [6.236, 3.166, 2.604], [9.711, 2.542, 6.328], [6.335, 1.675, 9.478], [0.078, 9.02, 8.999], [3.81, 7.462, 1.691], [5.387, 9.919, 8.309], [8.457, 8.787, 1.287], [0.262, 4.184, 8.258], [2.76, 1.522, 3.582], [4.186, 6.668, 8.593], [3.722, 3.95, 3.559], [3.876, 0.958, 6.652], [6.251, 5.722, 7.112], [7.213, 2.604, 7.162], [0.664, 7.002, 4.581], [3.597, 2.781, 1.279], [9.862, 5.048, 3.18], [8.601, 3.04, 9.354], [2.109, 8.165, 10.27], [0.757, 4.657, 5.561], [4.362, 3.594, 6.484], [1.833, 9.476, 4.305], [0.074, 4.035, 0.615], [7.7, 2.596, 4.55], [8.06, 10.282, 8.706], [2.634, 9.834, 8.372], [9.501, 8.946, 6.702], [7.3, 0.623, 2.608], [8.046, 7.751, 8.477]], "Si": [[10.095, 5.674, 4.683], [9.631, 4.292, 9.597], [3.475, 7.139, 7.289], [7.11, 2.949, 8.77], [9.008, 9.016, 8.253], [2.825, 2.812, 2.621], [10.201, 3.787, 2.192], [5.403, 7.156, 1.683], [8.654, 9.348, 5.383], [6.544, 0.07, 9.298], [0.487, 3.557, 6.798], [1.639, 8.613, 8.807], [3.032, 10.3, 3.51], [5.339, 4.359, 3.281], [7.554, 2.22, 2.981], [2.485, 8.385, 1.431], [3.99, 9.939, 7.482], [0.701, 8.431, 3.803], [5.168, 5.002, 6.218], [7.165, 9.564, 1.734], [3.449, 2.417, 7.251], [8.197, 2.065, 5.981]]}}, "run_times": ["a learned potential's quench at 7 K/ps in LAMMPS, 4 melts to a run, 4 runs (399 atoms): 4,637 to 5,156 s each on 4 vCPUs (AMD EPYC).", "a learned potential's quench of 6 small cells in LAMMPS (81 atoms): 271 s on 4 vCPUs (AMD EPYC).", "r²SCAN relaxation, 6 runs (78 to 81 atoms): 20 to 71 s each on 16 vCPUs (AMD EPYC, Intel Xeon).", "r²SCAN single point, 6 runs (78 to 81 atoms): 6 to 17 s each on 16 vCPUs (AMD EPYC, Intel Xeon).", "HSE06 single point, 6 runs (78 to 81 atoms): 14 to 53 s each on 16 vCPUs (AMD EPYC, Intel Xeon)."]}